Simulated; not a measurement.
{"formula": "Sn6TaOF15", "space_group": "Cc", "property": "Bader charges", "method": {"name": "r²SCAN, with Bader's analysis of the density", "program": "our DFT code", "known_error": "In our tests on over 100 crystals, our DFT code's and VASP's mean charges of an element differed by 0.01 e in the median, and by about 0.3 e at most, in perchlorates, where our DFT code's match a calculation with all the electrons."}, "notes": ["Sites are numbered by element in the order of the structure's list, and are given only where an element's atoms differ by 0.05 e or more.", "A Bader charge is not an oxidation state: in a salt it's usually smaller, and in an alloy it also counts how the atoms share the space.", "Our own script averages the atoms' charges, and gives any maximum of the density on a bond between two like atoms of a non-metal or metalloid to those atoms.", "The values leave out spin–orbit coupling.", "The remaining notes are on the crystal's structure and ground state.", "In a wide-gap oxide of Ti, V, Nb, Ta, Mo or W, the gap in r²SCAN is typically 0 to 15% below the measured edge of absorption, by our tests."], "values": {"mean_charges_e": {"Sn": 1.62, "Ta": 3.17, "O": -1.2, "F": -0.78}, "charges_of_unlike_sites_e": {"F1": -0.78, "F2": -0.79, "F3": -0.79, "F4": -0.76, "F5": -0.74, "F6": -0.8, "F7": -0.74, "F8": -0.75, "F9": -0.79, "F10": -0.79, "F11": -0.78, "F12": -0.79, "F13": -0.78, "F14": -0.79, "F15": -0.79}, "mean_basin_volumes_Å3": {"Sn": 24.9, "Ta": 9.0, "O": 15.9, "F": 15.7}}, "structure": {"cell": {"a": 18.861, "b": 8.009, "c": 10.88, "beta": 91.55}, "sites": [["Sn", "4a", 0, 0.0783, 0], ["Sn", "4a", 0.0602, 0.4172, 0.3469], ["Sn", "4a", 0.1297, 0.1861, 0.7277], ["Sn", "4a", 0.2817, 0.1798, 0.3982], ["Sn", "4a", 0.3563, 0.4077, 0.7776], ["Sn", "4a", 0.4143, 0.0757, 0.1255], ["Ta", "4a", 0.1992, 0.33, 0.0463], ["O", "4a", 0.1434, 0.3506, 0.9086], ["F", "4a", 0.0393, 0.3512, 0.7493], ["F", "4a", 0.0556, 0.1295, 0.5712], ["F", "4a", 0.0709, 0.0278, 0.8365], ["F", "4a", 0.149, 0.4971, 0.6338], ["F", "4a", 0.1433, 0.1655, 0.1283], ["F", "4a", 0.2629, 0.3235, 0.2031], ["F", "4a", 0.2591, 0.1565, -0.0154], ["F", "4a", 0.2689, 0.5054, 0.4999], ["F", "4a", 0.3402, 0.0226, 0.2904], ["F", "4a", 0.3567, 0.1315, 0.5491], ["F", "4a", 0.3672, 0.3497, 0.3619], ["F", "4a", 0.4248, 0.4954, 0.1531], ["F", "4a", 0.444, 0.3808, 0.9035], ["F", "4a", 0.4649, 0.1217, 0.7244], ["F", "4a", 0.4924, 0.0078, 0.4772]], "relaxed_in": "r²SCAN", "starting_structure": "a guess, made by putting other elements into another crystal's structure, and relaxing or resizing it with learned potentials"}, "ground_state": {"method": "r²SCAN", "program": "our DFT code", "energy_above_hull_meV_per_atom": 0, "magnetic_order": "none"}, "run_times": {"this_property": ["Our DFT code, r²SCAN single point with Bader charges (46 atoms, 50 k-points): 50 s on 16 vCPUs (AMD EPYC)."]}}